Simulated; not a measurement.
{"property": "local vibrational modes of a defect", "host": "α-Al₂O₃", "formula": "Al2O3", "defect": "C on a site of Al paired with Y on a site of Al", "symbol": "C_Al–Y_Al", "charge": "-1", "space_group_of_the_host": "R-3c", "series": ["Local modes of C on a site of Al paired with another defect, in α-Al₂O₃", "Local modes of C_Al–Y_Al in α-Al₂O₃, by charge", "Local modes of C_Al–Y_Al(-1) across hosts"], "method": "Every value is calculated by DFT, and not measured, in the plane-wave PAW program VASP 6.6.1, and is in the meta-GGA r²SCAN unless it's under another method's name. The cell has 80 sites, on the lattice of r²SCAN in our DFT code, with one mean-value k-point, a cutoff of 500 eV and the PAW files Al, C_GW_new, O_GW_new and Y_sv. Its charge has a uniform background, and its forces no correction for that. Each run began with a rough one in PBEsol, from neutral atoms, whose mismatch in charge can set off a BRMIX warning there. The form and spin that it starts from were the lowest at this charge in HSE06, in a search of many sites, shapes and spins in our DFT code, on an earlier build, in which this charge is stable for some Fermi levels. That leaves out states whose carrier spreads into the host's bands. Such a search misses a lower form in about 4% of cases. r²SCAN relaxed that start, and moved the light atom (C#1) by ±0.02 Å along three axes. The other force constants began as the perfect supercell's in r²SCAN, with guessed springs for new bonds. Those that a local mode needs were then calculated, by further moves along it, until at least 95% of it lay along calculated moves. That analysis is by our own code. To compare methods, the screened hybrid HSE06 and the GGAs PBEsol and RPBE were each set to relax the defect in that cell, and to move it there along the highest of those modes, up to three (only the highest of a degenerate set), allowing for a small change in their shape. All keep that one lattice. Each method's own would change its values. There is no dispersion term, spin–orbit coupling, temperature or zero-point expansion of the lattice.", "lab_check": "For modes of heavier atoms, r²SCAN passed a check against 45 measured lines in semiconductors, with none in an oxide. It found no mode for one. Its harmonic values of the rest were 2.0% off on average and 9% at worst, and its changes between defects in one host were 8% off, with the right sign in 269 of the 270 that were over 3%. HSE06 was about 2% off, and PBEsol and RPBE 3 to 4% too low. Over both H and heavier atoms, 45 isotope shifts were 4.6% off. Most of the measured lines were read in abstracts, reviews and tables, and no mode in a gap of the host's bands was among them.", "known_error": "In 95 defects in oxides, nitrides and other crystals with wide gaps, a cell of about twice this size changed local modes by 0.5% on average and 2.6% at most, but for one that relaxed otherwise. A 2×2×2 k-mesh changed those of about 120 defects by 0.2% on average and 3% at most. Harder PAW files at 950 eV changed 115 defects' modes by 0.5% on average and 7% at most. Moving every atom changed three defects' by at most 0.2%. A mode near a band's edge can count as local in one cell and not in another, and one can be missed if it's weakly localised, above all in a gap, or if it lies mostly on a displaced neighbour. Under 1,000 cm⁻¹ HSE06's values, which come from its forces, are now and then rough. ", "definitions": "A local mode here lies outside the perfect crystal's phonon bands (over 1% above their top, or in a gap and 2.5% clear of them), and has at least 30% of its kinetic energy on the light atoms and their neighbours. The defect's other atoms may have modes of their own, which are given apart, and only where they were calculated and lie over 2% above the bands. The point group is that of the atoms within about 3 Å of the defect, to 0.05 Å. Modes that it makes degenerate are given as one, at their mean, since the cell's shape and its k-points can split them, and can lower the point group too. Wavenumbers are harmonic unless they're called anharmonic, and are for each element's commonest isotope. Whether a mode shows in infrared absorption or Raman scattering isn't calculated. A light atom's force constants and own wavenumbers are with every other atom held, along its three principal axes, and aren't lines of a spectrum. Its quartiles are those of the wavenumbers among which its kinetic energy along that axis is shared once all atoms move. Inside the host's bands these are rough, since they rest mostly on the perfect crystal's force constants, and are no sharp lines. A small v is a vacancy.", "notes": ["In the search r²SCAN preferred a somewhat different structure, so in r²SCAN this one may be metastable."], "structure_in_r²SCAN": {"shape": "One C lies between the sites, with 3 O at 1.46 to 1.52 Å and 1 Al at 2.08 Å. One Y lies 0.33 Å from a 6-fold site of Al, with 7 O at 1.97 to 2.92 Å. A 6-fold site of Al is empty, 1.50 Å from the C and 2.59 Å from the Y. Those two atoms are 3.34 Å apart.", "point_group": "C1", "atoms_Å": {"C#1": "0.000 0.000 0.000", "O#2": "-0.651 1.225 -0.447", "O#3": "-0.771 -1.171 -0.516", "O#4": "1.431 -0.050 -0.514", "Al#5": "0.030 0.030 2.080", "Y#6": "0.004 2.523 -2.185"}, "largest_force_left_eV/Å": 0.008}, "electrons_in_r²SCAN": {"net_spin_μB": 0, "least_gap_within_one_spin_at_the_k_point_eV": 5.12, "energies_of_other_net_spins_above_it_unrelaxed_eV": {"2 μB": 5.27}}, "top_of_the_host's_phonon_bands_in_r²SCAN": "877 cm⁻¹, from the force constants of a perfect cell of 190 sites. Those lack the long-range field of the longest longitudinal optical waves, which may lie higher, or in a gap. Without that field a gap among the optical bands can also close, and a mode in it then isn't listed.", "local_modes": [{"r²SCAN_wavenumber_cm⁻¹": 1012, "degeneracy": 1, "lies": "15% above the host's phonon bands", "shares_of_its_kinetic_energy": {"C#1": 0.72, "O#2": 0.12, "O#3": 0.06, "O#4": 0.04}, "moves_for_a_longest_of_1": {"C#1": "-0.19 0.27 -0.94", "O#2": "0.10 -0.21 0.28", "O#3": "0.12 0.04 0.21", "O#4": "-0.08 -0.02 0.19", "Al#5": "-0.01 0.01 0.10"}, "changes_of_bonds_with_those_moves": {"C#1–O#2": -0.9, "C#1–O#3": -0.38, "C#1–O#4": -0.27, "C#1–Al#5": 1.05}, "direction_of_C#1's_move": "19° from the c axis", "isotopes_in_r²SCAN": [{"change": "¹³C in place of ¹²C at C#1", "wavenumber_cm⁻¹": 984, "shift_cm⁻¹": -28.0}, {"change": "¹⁸O in place of ¹⁶O at O#2", "wavenumber_cm⁻¹": 1006, "shift_cm⁻¹": -6.6}], "by_method_cm⁻¹": {"r²SCAN": 1012, "HSE06": 1043, "PBEsol": 981, "RPBE": 987}, "methods'_range_as_%_of_their_mean": 6.1}, {"r²SCAN_wavenumber_cm⁻¹": 903, "degeneracy": 1, "lies": "3% above the host's phonon bands, but so near them that the longest longitudinal optical waves, which the cell lacks, may reach it", "shares_of_its_kinetic_energy": {"C#1": 0.44, "O#4": 0.06, "O#3": 0.04, "O#2": 0.04}, "moves_for_a_longest_of_1": {"C#1": "-0.03 0.95 0.31", "O#2": "-0.02 -0.23 0.08", "O#3": "0.01 -0.18 -0.20", "O#4": "-0.02 -0.28 -0.13", "Al#5": "-0.01 0.09 -0.03"}, "changes_of_bonds_with_those_moves": {"C#1–O#2": -0.93, "C#1–O#3": 1.04, "C#1–O#4": 0.2, "C#1–Al#5": -0.36}, "direction_of_C#1's_move": "72° from the c axis", "isotopes_in_r²SCAN": [{"change": "¹³C in place of ¹²C at C#1", "wavenumber_cm⁻¹": 888, "shift_cm⁻¹": -14.4}], "by_method_cm⁻¹": {"r²SCAN": 903, "HSE06": 936, "PBEsol": 895, "RPBE": 891}, "methods'_range_as_%_of_their_mean": 4.9}], "modes_above_the_bands_on_the_defect's_other_atoms": [{"r²SCAN_wavenumber_cm⁻¹": 938, "atom_with_the_largest_share": "O (55%), 3.3 Å from the nearest light atom, with Al at 1.71 Å, Al at 1.79 Å and Y at 1.97 Å"}, {"r²SCAN_wavenumber_cm⁻¹": 926, "atom_with_the_largest_share": "O (55%), 3.3 Å from the nearest light atom, with Al at 1.74 Å, Al at 1.75 Å and Al at 1.84 Å"}], "light_atoms_in_r²SCAN": [{"atom": "C#1", "neighbours_Å": {"O#2": 1.457, "O#3": 1.494, "O#4": 1.521, "Al#5": 2.08}, "principal_axes": [{"axis": "0.16 -0.24 0.96", "force_constant_eV/Å²": 36.0, "own_wavenumber_cm⁻¹": 903, "quartiles_cm⁻¹": [780, 1010, 1010]}, {"axis": "-0.16 0.95 0.26", "force_constant_eV/Å²": 26.3, "own_wavenumber_cm⁻¹": 772, "quartiles_cm⁻¹": [620, 850, 900]}, {"axis": "0.97 0.20 -0.11", "force_constant_eV/Å²": 22.0, "own_wavenumber_cm⁻¹": 706, "quartiles_cm⁻¹": [500, 760, 860]}]}], "bonds_by_method_Å": {"mean from C#1 to O#2 and O#3": {"r²SCAN": 1.476, "HSE06": 1.462, "PBEsol": 1.47, "RPBE": 1.479}}, "host_crystal": {"primitive_cell_Å": ["-4.7596 0.0000 0.0000", "2.3798 -4.1219 0.0000", "-2.3798 1.3740 4.3321"], "supercell_matrices": {"80 sites": [[-2, -2, 0], [-2, 0, 0], [0, 0, -2]]}}, "run_times": ["r²SCAN relaxation, force constants and local modes, in VASP, in the small cell (80 atoms): 3,405 s on 16 vCPUs (Intel Xeon).", "HSE06 relaxation and displacements, in VASP, in the small cell (80 atoms): 1,645 s on 16 vCPUs (Intel Xeon).", "PBEsol relaxation and displacements, in VASP, in the small cell (80 atoms): 326 s on 16 vCPUs (AMD EPYC).", "RPBE relaxation and displacements, in VASP, in the small cell (80 atoms): 231 s on 16 vCPUs (Intel Xeon).", "r²SCAN single point at another spin, in VASP, in the small cell (80 atoms): 136 s on 16 vCPUs (AMD EPYC)."]}